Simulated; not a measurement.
{"property": "energy of slip along a plane", "host": "Re", "host_structure": "hcp", "slip": "slip by 1/3[1 -1 0 0] on (0 0 0 1)", "condition": "−2% of biaxial strain", "series": ["The slip by 1/3[1 -1 0 0] on (0 0 0 1) in hcp Re, by biaxial strain"], "definition": "It's the generalised stacking-fault energy: the excess over the perfect crystal, for each unit of area, as the crystal above a plane slips on that below. Its highest value is the unstable fault energy, and isn't a dislocation's Peierls barrier. On the straight path the atoms and the cell relax only along the normal. No atom relaxes along the vector, and the plane keeps its smallest cell, so a lower route may exist. The strain lies in the fault's plane, and the crystal is free along the normal.", "method": "r²SCAN, with plane waves and PAW, in a leaning periodic cell of 10 atoms with no vacuum, and one slip plane in its 23 Å. The learned potential PET-MAD mapped 77 shifts, up to 0.6 Å to either side of the straight path, in the unstrained neutral crystal. It found no route over 4% lower, and r²SCAN's top fell by under 2% when it was shaken and freed sideways. The plane waves faded out smoothly about a cutoff of 420 eV, with Gaussian smearing of 0.2 eV, and energies are taken to zero width. It was relaxed on 17×17×2 k-points, and its energy is on 32×32×4. The DFT code's search for lower electronic states ran on each final structure, and included magnetic ones. PBEsol, RPBE and LDA repeated the highest points and the end as single points on r²SCAN's structures, at 330, 330 and 330 eV. The structures were scaled by 0.997 for PBEsol, 1.009 for RPBE and 0.992 for LDA, which brings the pure host to that functional's own volume. There is no spin–orbit coupling, and no vibration or temperature. Neighbours are listed out to 3.34 Å, or to 1.22 times the nearest one's distance if that is more.", "known_errors": "The energy of slip hasn't been checked against measurements. Cells half as long again moved six curves' tops by 0.3% on average. A search on a wider grid, with about four times the points, found no lower unbroken path for any of 20 curves drawn at random. The effect of strain or of carriers hasn't been checked against measurements.", "geometry_r2SCAN": {"vector_in_the_printed_cells_ang": [0.0, 1.561, 0.0], "its_length_ang": 1.561, "gap_between_the_atomic_planes_ang": 2.259}, "straight_path": {"highest_energy_mJ_per_m2": {"r2SCAN": 738, "PBEsol": 792, "RPBE": 716, "LDA": 810}, "agreement": "The methods agree on the sign. They span 94, or 12% of their mean size.", "its_share_of_the_vector": 0.56, "steepest_slope_r2SCAN_GPa": 12.99, "curve_r2SCAN": {"share_of_the_vector": [0.1, 0.2, 0.3, 0.4, 0.5, 0.56, 0.6, 0.7, 0.8, 0.9, 1.0], "energy_mJ_per_m2": [75.6, 250, 452, 624, 723, 738, 728, 639, 477, 292, 205], "restoring_stress_GPa": [8.96, 12.89, 12.62, 9.06, 3.34, -0.52, -3.06, -8.68, -12.02, -9.87, 0.0], "expansion_along_the_normal_ang": [0.0, 0.01, 0.02, 0.03, 0.04, 0.04, 0.04, 0.04, 0.02, 0.01, 0.0], "shortest_distance_across_the_plane_ang": ["Re–Re 2.72", "Re–Re 2.72", "Re–Re 2.72", "Re–Re 2.73", "Re–Re 2.73", "Re–Re 2.73", "Re–Re 2.74", "Re–Re 2.73", "Re–Re 2.72", "Re–Re 2.71", "Re–Re 2.74"]}, "at_the_highest_point_r2SCAN": {"on_the_coarser_mesh_mJ_per_m2": 742, "nearest_inequivalent_atoms": [{"element": "Re", "height_ang": -3.39, "neighbours_ang": "3 Re at 2.697, 6 Re at 2.704, 3 Re at 2.781", "bader_charge_e": 0.02}, {"element": "Re", "height_ang": -1.19, "neighbours_ang": "3 Re at 2.697, 6 Re at 2.704, 2 Re at 2.735, 1 Re at 3.270", "bader_charge_e": -0.02}], "cell_ang": [[2.704, 0.0, 0.0], [1.352, 2.341, 0.0], [0.0, 0.874, 22.637]], "atoms_ang": ["Re 1.352 0.780 1.118", "Re 2.704 1.561 3.344", "Re 1.352 0.780 5.646", "Re 2.704 1.561 7.845", "Re 1.352 1.655 10.221", "Re 2.704 2.435 12.419", "Re 1.352 1.655 14.721", "Re 2.704 2.435 16.948", "Re 1.352 1.655 19.235", "Re 2.704 2.435 21.468"]}}, "energy_at_the_straight_path's_end_mJ_per_m2": {"r2SCAN": 205, "PBEsol": 223, "RPBE": 202, "LDA": 232}, "perfect_crystal_r2SCAN": {"space_group": "P6_3/mmc (194)", "unstrained_cell_to_which_the_indices_refer": {"a_ang": 2.759, "b_ang": 2.759, "c_ang": 4.461, "alpha": 90.0, "beta": 90.0, "gamma": 120.0}, "bulk_modulus_at_fixed_shape_and_sites_GPa": 387, "stress_xx_yy_zz_GPa_tension_positive": [-17.7, -17.7, 0.0], "atoms": [{"element": "Re", "neighbours_ang": "6 Re at 2.704, 6 Re at 2.746", "bader_charge_e": 0.0}]}, "run_times": ["r²SCAN relaxation of the perfect crystal, in the DFT code (2 atoms): 23 s on 8 vCPUs (AMD EPYC).", "a search of paths of slip on the learned potential PET-MAD (6 atoms): 21 s on 16 vCPUs (AMD EPYC).", "r²SCAN single points of the perfect crystal, in the DFT code (10 atoms): 147 s on 8 vCPUs (Intel Xeon).", "r²SCAN relaxations and single points along a slip, in the DFT code, 3 runs (10 atoms): 318 to 2,768 s each on 16 vCPUs (AMD EPYC 9755, Intel Xeon 6975P-C).", "PBEsol search for the perfect crystal's volume, in the DFT code (2 atoms): 11 s on 8 vCPUs (AMD EPYC).", "PBEsol single points on r²SCAN's structures, in the DFT code (10 atoms): 115 s on 16 vCPUs (Intel Xeon).", "RPBE search for the perfect crystal's volume, in the DFT code (2 atoms): 14 s on 8 vCPUs (AMD EPYC).", "RPBE single points on r²SCAN's structures, in the DFT code (10 atoms): 113 s on 16 vCPUs (AMD EPYC).", "LDA search for the perfect crystal's volume, in the DFT code (2 atoms): 24 s on 8 vCPUs (Intel Xeon).", "LDA single points on r²SCAN's structures, in the DFT code (10 atoms): 129 s on 16 vCPUs (Intel Xeon)."]}